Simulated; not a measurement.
{"material": "P6₃/mmc BaAgP(10-10) on Cmcm BaZnOS(010)", "family": "junctions of semiconductors and insulators", "design": {"substrate": "BaZnOS", "film": "BaAgP", "fit": 1}, "method": "One abrupt interface between two stoichiometric slabs in vacuum, at 0 K, with the film strained to the substrate. Indices are on the axes of each space group's standard setting. Each crystal was relaxed beforehand in r²SCAN+rVV10 in VASP. The learned potential PET-MAD ranked its faces and endings, and with D3 chose the arrangement, and but for magnetic metals and some other magnets set the film's thinning and inner displacements and each slab's far face, which DFT holds as they are. r²SCAN+rVV10 in our DFT code (PAW, 480 eV, dipole correction) relaxed up to 6 Å on each side of the interface, and the same atoms of each slab alone, for up to three pairs of endings. The values are those of the pair with the highest work of separation less the cost of its two cuts, which is the potential's less what the bare slabs gain in DFT. Band edges are those of the unstrained bulk crystals in HSE06, plus any spin–orbit shift from r²SCAN in VASP, lined up by the atoms' potentials in each slab's middle, and followed to the interface along any field there.", "check_against_measurements": {"summary": "The valence offsets were compared with published measurements on 103 pairs, whatever face was measured, and the conduction offsets on 40, many of them derived from measured gaps. They were 0.91 and 0.93 eV off (root mean square). Half of the valence offsets were within 0.38 eV, but 19 missed by over 1 eV, and the worst by 3.9 eV. Sorted afterwards, those with a face that is said to be made neutral by a partly filled plane, or with a warning of a field, did no better than predicting no change, and those with a gap of over 6 eV were about 1.2 eV off. The work and the dipole are unchecked. About a fifth of the library was added after this comparison: most of its magnets, ordered alloys and semimetals, every crystal of over 24 atoms, and those with Pr, Nd or a noble gas.", "properties": {"valence offset": {"bar": "missed, with a mean error in a change of 0.92 eV, against a bar of 0.35 and 1.76 for predicting no change", "least_change_taken_as_resolved": "0.95 eV"}, "conduction offset": {"bar": "missed, with a mean error in a change of 0.70 eV, against a bar of 0.35 and 1.42 for predicting no change", "least_change_taken_as_resolved": "0.95 eV"}}}, "known_limit": "Our DFT code often warns that a k-mesh, which is shifted off Γ, lacks the crystal's symmetry. For 107 bulk crystals with that warning, the HSE06 gaps were within 0.1 eV of VASP's. Its effect on the slabs is untested.", "warnings": ["Nothing tests how far the two crystals would react in time, or whether this interface could be grown. Other faces, endings or oxygen contents can give very different values."], "substrate": {"formula": "BaZnOS", "space_group": "Cmcm", "lattice_lengths_A": [3.932, 12.838, 6.094], "face": "(010)", "cells_in_the_ending": 1, "outer_planes_before_relaxing": "S, BaZn at 1.2 Å, O₂ at 2.5 Å", "on_the_relaxed_bare_face": "each element's outermost atom lies at a depth of 0.0 Å for S, 1.2 Å for Zn, 1.2 Å for Ba and 2.5 Å for O", "hse06_gap_eV": 3.38, "r2scan_rvv10_gap_without_spin_orbit_coupling_eV": 2.62, "spin_orbit_coupling_included": true, "bare_ionisation_energy_eV": 6.26, "bare_electron_affinity_eV": 2.89}, "film": {"formula": "BaAgP", "space_group": "P6_3/mmc", "lattice_lengths_A": [4.484, 4.484, 8.865], "face": "(10-10)", "cells_in_the_ending": 1, "outer_planes_before_relaxing": "Ag, P at 1.3 Å, Ba₂ at 2.6 Å", "on_the_relaxed_bare_face": "each element's outermost atom lies at a depth of 0.0 Å for Ag, 1.0 Å for P and 2.2 Å for Ba", "note": "The lattice lengths are the unstrained crystal's, and the bare levels the strained film's.", "hse06_gap_eV": 0.73, "r2scan_rvv10_gap_without_spin_orbit_coupling_eV": 0.39, "spin_orbit_coupling_included": true, "bare_ionisation_energy_eV": 3.63, "bare_electron_affinity_eV": 2.9}, "fit": "3 cells of BaAgP(10-10) on 5 of BaZnOS(010), with [1-21-3] along [201], in 119.8 Å² and 228 atoms; the film is strained by +2.3% and −1.8% in the plane and +0.0% along its normal", "values": {"valence_offset_eV": 2.75, "conduction_offset_eV": 0.11, "work_of_separation_J_per_m2": 0.47, "shortest_distance_across_A": 2.59, "interface_dipole_eV": 0.12, "alignment": "between types I and II, as the two conduction edges are nearly level"}, "standard_errors": {}, "definitions": {"valence_offset_eV": "The film's valence edge less the substrate's.", "conduction_offset_eV": "The film's conduction edge less the substrate's.", "work_of_separation_J_per_m2": "The energy to part the interface into two relaxed slabs, with the film still strained.", "shortest_distance_across_A": "The shortest distance between an atom of the substrate and one of the film.", "interface_dipole_eV": "How far joining raises the film's levels against the substrate's, from where a common vacuum level puts them."}, "search": ["the learned potential PET-MAD, with D3's dispersion, relaxed 32 placings, and has a work of separation of 0.50 J/m² for this one", "BaZnOS ends, before relaxing and in one cell of its face, in S, BaZn at 1.2 Å, O₂ at 2.5 Å", "BaAgP ends, before relaxing and in one cell of its face, in Ag, P at 1.3 Å, Ba₂ at 2.6 Å"], "other_endings": [], "bonding": "shortest distance across 2.59 Å (Ag–S, the film's atom first); contacts within 1.17 times their covalent radii and 0.7 Å of both atoms' shortest: Ag–S 1.7 per nm² at 2.59–2.78 Å, Ag–Zn 1.7 per nm² at 2.97–3.04 Å, Ag–Ba 1.7 per nm² at 3.24–3.54 Å, P–Ba 1.7 per nm² at 3.36–3.43 Å, Ba–S 1.7 per nm² at 3.41–3.42 Å", "structure": {"cell_A": [[-7.864, 6.094, 0.0], [-3.932, -12.189, 0.0], [0.0, 0.0, 57.6]], "symbols": "S Ba Zn O O Zn Ba S S Ba Zn O O Zn Ba S S Ba Zn O O Zn Ba S S Ba Zn O O Zn Ba S S Ba Zn O O Zn Ba S S Ba Zn O O Zn Ba S S Ba Zn O O Zn Ba S S Ba Zn O O Zn Ba S S Ba Zn O O Zn Ba S S Ba Zn O O Zn Ba S S Ba Zn O O Zn Ba S S Ba Zn O O Zn Ba S S Ba Zn O O Zn Ba S S Ba Zn O O Zn Ba S S Ba Zn O O Zn Ba S Ag P Ba Ba Ag P Ag P Ba Ba Ag P Ag P Ba Ba Ag P Ag P Ba Ba Ag P Ag P Ba Ba Ag P Ag P Ba Ba P Ag Ag P Ba Ba Ag P Ag P Ba Ba Ag P Ag P Ba Ba Ag P Ag P Ba Ba Ag P Ag P Ba Ba Ag P Ag P Ba Ba P Ag Ag P Ba Ba Ag P Ag P Ba Ba Ag P Ag P Ba Ba Ag P Ag P Ba Ba Ag P Ag P Ba Ba Ag P Ag P Ba Ba P Ag", "substrate_atoms": 120, "positions_from_the_learned_potential_A": [[-5.9, -4.57, 7.27], [-5.9, -1.53, 8.44], [-7.87, -4.57, 8.44], [-7.87, -3.02, 9.74], [-7.87, -6.13, 9.73], [-3.93, -1.52, 11.02], [-5.89, -4.57, 11.08], [-5.9, -1.52, 12.22], [-7.86, -4.57, 13.67], [-7.86, -1.52, 14.78], [-5.9, -4.57, 14.89], [-5.9, -3.05, 16.16], [-5.9, -6.09, 16.16], [-5.9, -1.52, 17.42], [-3.93, -4.57, 17.53], [-7.86, -1.52, 18.64], [-5.85, -4.54, 20.13], [-5.91, -1.54, 21.21], [-7.77, -4.55, 21.36], [-7.83, -3.06, 22.71], [-7.69, -6.05, 22.65], [-3.95, -1.46, 23.91], [-5.86, -4.56, 24.07], [-5.88, -1.34, 25.2], [-5.9, 1.52, 7.27], [-5.9, 4.57, 8.44], [-7.87, 1.52, 8.44], [-7.87, 3.07, 9.74], [-7.87, -0.04, 9.73], [-7.86, -7.62, 11.02], [-5.89, 1.53, 11.08], [-9.83, -7.62, 12.22], [-7.86, 1.52, 13.67], [-7.86, 4.57, 14.78], [-5.9, 1.52, 14.89], [-5.9, 3.05, 16.16], [-5.9, 0.0, 16.16], [-5.9, 4.57, 17.42], [-3.93, 1.52, 17.53], [-7.86, 4.57, 18.64], [-5.97, 1.52, 20.12], [-5.91, 4.57, 21.19], [-7.97, 1.5, 21.3], [-8.08, 3.01, 22.56], [-7.9, 0.01, 22.65], [-7.7, -7.67, 23.76], [-5.92, 1.5, 23.75], [-5.92, 4.52, 24.52], [-1.97, -4.57, 7.27], [-1.96, -1.53, 8.44], [-3.93, -4.57, 8.44], [-3.94, -3.02, 9.74], [-3.93, -6.13, 9.73], [-7.86, 4.57, 11.02], [-1.96, -4.57, 11.08], [-1.97, -1.52, 12.22], [-3.93, -4.57, 13.67], [-3.93, -1.52, 14.78], [-1.97, -4.57, 14.89], [-1.97, -3.05, 16.16], [-9.83, 0.0, 16.16], [-1.97, -1.52, 17.42], [-7.86, 1.52, 17.53], [-3.93, -1.52, 18.64], [-2.03, -4.61, 20.1], [-2.02, -1.54, 21.12], [-3.93, -4.57, 21.43], [-3.93, -3.06, 22.73], [-3.91, -6.07, 22.73], [-8.06, 4.61, 23.72], [-1.92, -4.53, 24.03], [-2.0, -1.17, 25.13], [-5.9, -10.66, 7.27], [-5.9, -7.62, 8.44], [-3.93, 1.52, 8.44], [-7.87, -9.12, 9.74], [-3.93, -0.04, 9.73], [-3.93, -7.62, 11.02], [-5.89, -10.66, 11.08], [-5.9, -7.62, 12.22], [-3.93, 1.52, 13.67], [-7.86, -7.62, 14.78], [-5.9, -10.67, 14.89], [-5.9, -9.14, 16.16], [-1.97, -0.0, 16.16], [-5.9, -7.62, 17.42], [-3.93, -10.67, 17.53], [-7.86, -7.62, 18.64], [-5.88, -10.65, 20.05], [-5.84, -7.58, 21.14], [-3.95, 1.51, 21.2], [-7.79, -9.16, 22.45], [-4.0, 0.01, 22.51], [-3.89, -7.65, 23.93], [-1.97, 1.52, 23.65], [-5.87, -7.96, 25.12], [-9.83, -4.57, 7.27], [-9.83, -1.53, 8.44], [-3.93, -10.67, 8.44], [-3.94, -9.12, 9.74], [-7.87, 6.06, 9.73], [-7.86, -1.52, 11.02], [-9.83, -4.57, 11.08], [-9.83, -1.52, 12.22], [-3.93, -10.67, 13.67], [-3.93, -7.62, 14.78], [-9.83, -4.57, 14.89], [-9.83, -3.05, 16.16], [-9.83, -6.09, 16.16], [-9.83, -1.52, 17.42], [-7.86, -4.57, 17.53], [-3.93, -7.62, 18.64], [-9.74, -4.57, 20.13], [-9.82, -1.51, 21.22], [-3.89, -10.63, 21.23], [-3.84, -9.14, 22.57], [-0.06, 0.03, 22.46], [-7.87, -1.52, 23.97], [-9.8, -4.59, 23.85], [-9.82, -1.68, 25.24], [-3.62, -9.5, 50.33], [-9.52, -2.4, 49.34], [-4.64, 2.71, 48.05], [-10.48, -5.46, 48.05], [-5.59, -10.51, 46.78], [-7.56, 3.71, 46.84], [-9.52, -7.47, 45.48], [-3.63, -9.49, 45.51], [-6.58, -8.48, 44.2], [-8.54, -4.42, 44.19], [-3.63, -9.5, 42.9], [-9.53, -7.47, 42.9], [-7.56, -6.45, 41.61], [-9.53, -2.39, 41.6], [-4.61, 2.69, 40.31], [-10.51, -5.43, 40.31], [-5.59, -10.51, 39.02], [-7.56, 3.71, 39.02], [-9.53, -7.47, 37.72], [-3.63, -9.5, 37.72], [-6.58, -8.48, 36.43], [-8.54, -4.42, 36.43], [-3.63, -9.5, 35.13], [-9.53, -7.47, 35.14], [-7.56, -6.45, 33.84], [-9.53, -2.39, 33.84], [-4.61, 2.69, 32.54], [-10.51, -5.43, 32.54], [-5.59, -10.53, 31.24], [-7.62, 3.71, 31.26], [-9.52, -7.43, 30.18], [-3.66, -9.49, 29.92], [-6.51, -8.45, 28.62], [-8.62, -4.41, 28.81], [-9.57, -7.37, 27.74], [-7.69, -6.38, 26.47], [-3.62, 0.66, 50.33], [-5.59, -10.52, 49.34], [-8.57, 0.68, 48.05], [-2.62, -1.39, 48.05], [-5.59, -0.36, 46.78], [-3.63, -4.42, 46.84], [-1.66, -3.4, 45.48], [-3.63, 0.66, 45.51], [-6.58, 1.68, 44.2], [-0.68, -0.36, 44.19], [-3.63, 0.66, 42.9], [-1.66, -3.4, 42.9], [-7.56, 3.71, 41.61], [-5.59, -10.51, 41.6], [-8.54, 0.66, 40.31], [-2.65, -1.37, 40.31], [-5.59, -0.36, 39.02], [-3.63, -4.42, 39.02], [-1.66, -3.4, 37.72], [-3.63, 0.66, 37.72], [-6.58, 1.68, 36.43], [-0.68, -0.36, 36.43], [-3.63, 0.66, 35.13], [-1.66, -3.4, 35.14], [-7.56, 3.71, 33.84], [-5.59, -10.51, 33.84], [-8.54, 0.66, 32.54], [-2.65, -1.37, 32.54], [-5.56, -0.39, 31.28], [-3.62, -4.42, 31.26], [-1.77, -3.54, 29.86], [-3.6, 0.65, 29.91], [-6.49, 1.72, 28.87], [-0.78, -0.44, 28.59], [-1.3, -3.95, 27.37], [-7.38, 3.53, 26.41], [-7.55, -1.37, 50.33], [-5.59, -0.37, 49.34], [-4.64, -7.45, 48.05], [-6.55, -3.42, 48.05], [-9.53, -2.39, 46.78], [-7.56, -6.45, 46.84], [-5.59, -5.44, 45.48], [-7.56, -1.37, 45.51], [-2.64, -6.45, 44.2], [-4.61, -2.39, 44.19], [-7.56, -1.37, 42.9], [-5.59, -5.43, 42.9], [-3.63, -4.42, 41.61], [-5.59, -0.36, 41.6], [-4.61, -7.47, 40.31], [-6.58, -3.4, 40.31], [-9.53, -2.39, 39.02], [-7.56, -6.45, 39.02], [-5.59, -5.43, 37.72], [-7.56, -1.37, 37.72], [-2.64, -6.45, 36.43], [-4.61, -2.39, 36.43], [-7.56, -1.37, 35.13], [-5.59, -5.43, 35.14], [-3.63, -4.42, 33.84], [-5.59, -0.36, 33.84], [-4.61, -7.47, 32.54], [-6.58, -3.4, 32.54], [-9.56, -2.37, 31.28], [-7.49, -6.43, 31.28], [-5.5, -5.34, 29.9], [-7.57, -1.36, 29.98], [-2.41, -6.83, 28.38], [-4.96, -1.98, 28.31], [-5.83, -5.0, 27.42], [-3.6, -4.37, 26.82]], "relaxed_positions_A": [[-5.9, -4.57, 7.27], [-5.9, -1.53, 8.44], [-7.87, -4.57, 8.44], [-7.87, -3.02, 9.74], [-7.87, -6.13, 9.73], [-3.93, -1.52, 11.02], [-5.89, -4.57, 11.08], [-5.9, -1.52, 12.22], [-7.86, -4.57, 13.67], [-7.86, -1.52, 14.78], [-5.9, -4.57, 14.89], [-5.9, -3.05, 16.16], [-5.9, -6.09, 16.16], [-5.9, -1.52, 17.42], [-3.93, -4.57, 17.53], [-7.86, -1.52, 18.64], [-5.85, -4.54, 20.12], [-5.92, -1.54, 21.25], [-7.77, -4.55, 21.37], [-7.84, -3.06, 22.69], [-7.7, -6.05, 22.64], [-3.94, -1.46, 23.89], [-5.85, -4.57, 24.1], [-5.87, -1.36, 25.18], [-5.9, 1.52, 7.27], [-5.9, 4.57, 8.44], [-7.87, 1.52, 8.44], [-7.87, 3.07, 9.74], [-7.87, -0.04, 9.73], [-7.86, -7.62, 11.02], [-5.89, 1.53, 11.08], [-9.83, -7.62, 12.22], [-7.86, 1.52, 13.67], [-7.86, 4.57, 14.78], [-5.9, 1.52, 14.89], [-5.9, 3.05, 16.16], [-5.9, 0.0, 16.16], [-5.9, 4.57, 17.42], [-3.93, 1.52, 17.53], [-7.86, 4.57, 18.64], [-5.97, 1.52, 20.1], [-5.91, 4.57, 21.22], [-7.97, 1.49, 21.31], [-8.07, 3.02, 22.54], [-7.89, 0.0, 22.64], [-7.71, -7.68, 23.77], [-5.92, 1.5, 23.78], [-5.93, 4.5, 24.5], [-1.97, -4.57, 7.27], [-1.96, -1.53, 8.44], [-3.93, -4.57, 8.44], [-3.94, -3.02, 9.74], [-3.93, -6.13, 9.73], [-7.86, 4.57, 11.02], [-1.96, -4.57, 11.08], [-1.97, -1.52, 12.22], [-3.93, -4.57, 13.67], [-3.93, -1.52, 14.78], [-1.97, -4.57, 14.89], [-1.97, -3.05, 16.16], [-9.83, 0.0, 16.16], [-1.97, -1.52, 17.42], [-7.86, 1.52, 17.53], [-3.93, -1.52, 18.64], [-2.03, -4.62, 20.08], [-2.02, -1.56, 21.14], [-3.93, -4.58, 21.43], [-3.92, -3.05, 22.69], [-3.93, -6.09, 22.71], [-8.06, 4.6, 23.73], [-1.92, -4.52, 24.06], [-2.0, -1.18, 25.1], [-5.9, -10.66, 7.27], [-5.9, -7.62, 8.44], [-3.93, 1.52, 8.44], [-7.87, -9.12, 9.74], [-3.93, -0.04, 9.73], [-3.93, -7.62, 11.02], [-5.89, -10.66, 11.08], [-5.9, -7.62, 12.22], [-3.93, 1.52, 13.67], [-7.86, -7.62, 14.78], [-5.9, -10.67, 14.89], [-5.9, -9.14, 16.16], [-1.97, 0.0, 16.16], [-5.9, -7.62, 17.42], [-3.93, -10.67, 17.53], [-7.86, -7.62, 18.64], [-5.88, -10.65, 20.04], [-5.84, -7.58, 21.18], [-3.95, 1.51, 21.19], [-7.79, -9.15, 22.43], [-4.0, 0.01, 22.49], [-3.89, -7.66, 23.93], [-1.97, 1.52, 23.64], [-5.88, -7.96, 25.12], [-9.83, -4.57, 7.27], [-9.83, -1.53, 8.44], [-3.93, -10.67, 8.44], [-3.94, -9.12, 9.74], [-7.87, 6.06, 9.73], [-7.86, -1.52, 11.02], [-9.83, -4.57, 11.08], [-9.83, -1.52, 12.22], [-3.93, -10.67, 13.67], [-3.93, -7.62, 14.78], [-9.83, -4.57, 14.89], [-9.83, -3.05, 16.16], [-9.83, -6.09, 16.16], [-9.83, -1.52, 17.42], [-7.86, -4.57, 17.53], [-3.93, -7.62, 18.64], [-9.74, -4.57, 20.12], [-9.81, -1.53, 21.27], [-3.88, -10.64, 21.22], [-3.84, -9.15, 22.55], [-0.06, 0.03, 22.45], [-7.86, -1.52, 23.98], [-9.8, -4.61, 23.89], [-9.83, -1.65, 25.22], [-3.62, -9.49, 50.36], [-9.51, -2.39, 49.37], [-4.63, 2.72, 48.08], [-10.47, -5.45, 48.08], [-5.59, -10.5, 46.81], [-7.55, 3.72, 46.87], [-9.52, -7.46, 45.51], [-3.62, -9.48, 45.54], [-6.57, -8.47, 44.23], [-8.54, -4.41, 44.23], [-3.62, -9.49, 42.93], [-9.52, -7.46, 42.94], [-7.55, -6.44, 41.64], [-9.52, -2.38, 41.64], [-4.6, 2.7, 40.34], [-10.5, -5.43, 40.34], [-5.59, -10.5, 39.05], [-7.55, 3.72, 39.05], [-9.52, -7.46, 37.75], [-3.62, -9.49, 37.75], [-6.57, -8.47, 36.46], [-8.54, -4.41, 36.46], [-3.62, -9.49, 35.17], [-9.52, -7.46, 35.17], [-7.55, -6.44, 33.87], [-9.52, -2.38, 33.87], [-4.6, 2.7, 32.58], [-10.5, -5.43, 32.58], [-5.59, -10.51, 31.29], [-7.61, 3.7, 31.28], [-9.52, -7.42, 30.18], [-3.66, -9.49, 29.96], [-6.5, -8.46, 28.69], [-8.62, -4.39, 28.84], [-9.59, -7.32, 27.72], [-7.67, -6.36, 26.52], [-3.62, 0.67, 50.36], [-5.58, -10.51, 49.37], [-8.56, 0.69, 48.08], [-2.61, -1.38, 48.08], [-5.59, -0.35, 46.81], [-3.62, -4.41, 46.87], [-1.65, -3.4, 45.51], [-3.62, 0.67, 45.54], [-6.57, 1.68, 44.23], [-0.67, -0.35, 44.23], [-3.62, 0.67, 42.93], [-1.66, -3.39, 42.94], [-7.55, 3.72, 41.64], [-5.59, -10.5, 41.64], [-8.54, 0.67, 40.34], [-2.64, -1.36, 40.34], [-5.59, -0.35, 39.05], [-3.62, -4.41, 39.05], [-1.66, -3.39, 37.75], [-3.62, 0.67, 37.75], [-6.57, 1.68, 36.46], [-0.67, -0.35, 36.46], [-3.62, 0.67, 35.17], [-1.66, -3.39, 35.17], [-7.55, 3.72, 33.87], [-5.59, -10.5, 33.87], [-8.54, 0.67, 32.58], [-2.64, -1.36, 32.58], [-5.56, -0.37, 31.32], [-3.61, -4.42, 31.25], [-1.75, -3.52, 29.87], [-3.6, 0.68, 29.95], [-6.49, 1.72, 28.9], [-0.77, -0.43, 28.68], [-1.3, -3.94, 27.38], [-7.39, 3.55, 26.42], [-7.55, -1.36, 50.36], [-5.58, -0.36, 49.37], [-4.63, -7.44, 48.08], [-6.54, -3.42, 48.08], [-9.52, -2.38, 46.81], [-7.55, -6.44, 46.87], [-5.58, -5.43, 45.51], [-7.55, -1.36, 45.54], [-2.64, -6.44, 44.23], [-4.6, -2.38, 44.23], [-7.55, -1.36, 42.93], [-5.59, -5.42, 42.94], [-3.62, -4.41, 41.64], [-5.59, -0.35, 41.64], [-4.6, -7.46, 40.34], [-6.57, -3.39, 40.34], [-9.52, -2.38, 39.05], [-7.55, -6.44, 39.05], [-5.59, -5.42, 37.75], [-7.55, -1.36, 37.75], [-2.64, -6.44, 36.46], [-4.6, -2.38, 36.46], [-7.55, -1.36, 35.17], [-5.59, -5.42, 35.17], [-3.62, -4.41, 33.87], [-5.59, -0.35, 33.87], [-4.6, -7.46, 32.58], [-6.57, -3.39, 32.58], [-9.55, -2.37, 31.32], [-7.49, -6.43, 31.29], [-5.52, -5.33, 29.92], [-7.56, -1.35, 30.02], [-2.41, -6.79, 28.47], [-4.93, -1.99, 28.39], [-5.83, -4.97, 27.44], [-3.6, -4.39, 26.82]], "largest_force_eV_per_A": 0.029}, "run_times": ["structure search with the learned potential PET-MAD and D3 (228 atoms): 488 s on 16 vCPUs (AMD EPYC).", "r²SCAN+rVV10 potentials and edges of a bulk crystal in our DFT code, 2 runs (6 to 8 atoms): 7 to 8 s each on 16 vCPUs (AMD EPYC, Intel Xeon).", "HSE06 band edges of a bulk crystal in our DFT code, 2 runs (6 to 8 atoms): 8 to 10 s each on 16 vCPUs (AMD EPYC).", "r²SCAN+rVV10 relaxation of a slab in our DFT code, 3 runs (108 to 228 atoms): 98 to 1,159 s each on 16 vCPUs (AMD EPYC, Intel Xeon).", "r²SCAN+rVV10 single point of a slab in our DFT code, 3 runs (108 to 228 atoms): 72 to 267 s each on 16 vCPUs (AMD EPYC)."]}